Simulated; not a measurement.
{"film": "amorphous In–Ga–Zn oxide (In:Ga:Zn = 2:1:3)", "defect": "an oxygen vacancy", "series": "Oxygen vacancies in amorphous In–Ga–Zn oxide (In:Ga:Zn = 2:1:3), from site to site", "method": "Plane-wave PAW DFT in our DFT code, at the one k-point (¼, ¼, ¼) and at the film's own fixed lattice. r²SCAN found the structures, with the middle of a smooth cutoff at 330 eV in the searches and then at 540 eV. HSE06, DD-PBE0 and HISS are single points at those structures, at 510 eV. DD-PBE0 has 1/ε∞ = 0.26 of exact exchange, by the film's calculated ε∞, and HISS is a double range-separated hybrid. An even number of electrons was relaxed without spin, and then tested for a lower magnetic state in r²SCAN, but in the hybrids only at saddles with a narrow gap. \"HSE06, relaxed\" is no single point, but has each structure converged again in HSE06. At each charge DFT relaxed starting structures about the site, and for a full shell that stayed there a learned potential proposed more. The lowest form at the site was taken, which needn't be the lowest in the cell. Where hops were searched, it then settled, step by step, into any lower minimum that it reaches with its electrons kept, either over less than 0.2 eV or, if that minimum is no hop away, by a way no higher than its lowest hop. Values are for the settled form unless they say otherwise. A vacancy lies at that O site of the perfect film which is left over when all O are matched to those by the least movement, so it can move while trapped electrons stay on some of the same metals. An ionised one often settles at another site, and its main level then includes that move. Annealing, which wasn't done, would let an ionised one find lower sites and the glass close up further about it, and so raise its levels. A hop moves an O or H by over 1.5 Å to another site, or changes what an H is bonded to. It keeps any trapped electrons at every minimum and saddle on its way, and in r²SCAN has a barrier back of at least 0.15 eV. Its barrier is r²SCAN's highest saddle over the start, with no zero-point energy or correction for images. Where it has several, those within 0.1 eV of that one were tested too, and some lower ones, as where its prefactor is large. Its rate adds the waiting time over any of them that lengthens the wait by a quarter or more in some method. An untested one may still be the slowest. A rate is along that one way, and counts no time in any minimum but the start. A hop's end may fall further. A single hop may be undone, so these aren't the activation energies of diffusion. Climbing-image nudged elastic bands (NEBs) ran towards the likeliest neighbouring minima. A saddle was sought at each hump, and any that converged was relaxed down both sides, until saddles, or NEBs with no hump, joined the two ends, or a few rounds had run. The lowest hops found are given, with each sort of end in turn. Rates are from harmonic transition-state theory with quantum modes and no thermal expansion, times Skodje and Truhlar's tunnelling factor for a parabolic barrier. A prefactor is one saddle's rate divided by exp(−barrier/kT), so it includes the zero-point energy, which the barrier leaves out. Every method's rate has r²SCAN's prefactor, in which any other mode within 15 cm⁻¹ of zero counts as 15. The modes are the whole cell's, at the lower cutoff. Structures and charges are r²SCAN's. In, Ga and Zn count as bonded to O within 2.65, 2.35 and 2.5 Å, and to H within 2.45, 2.2 and 2.25. A bond to O is broken or made if it passes that by 0.15 Å on both sides. Coordinates are in Å from the O, the vacant site, the H or the middle of two H.", "film's_making": "The film is modelled by 7 cubic, periodic and stoichiometric cells of 162 atoms, with no surface and no hydrogen of their own. A learned potential cooled each from a melt, at 10 K/ps from 1,900 to 700 K, at no pressure. 3 more of this film's cells were dropped for beginning to crystallise. r²SCAN relaxed the cells to zero pressure, though a cube keeps a shear stress of about 1 GPa, and aged them: it put a vacancy (neutral, and +2) or a proton at each O, or a hydride beside each metal atom, relaxed, undid that and relaxed again, and kept any form that was over 0.04 eV lower with no O–O or metal–metal bond. A wider search can still find lower ones. A sputtered or ALD film isn't made so, and its structure may differ.", "known_errors": "At 34 sites r²SCAN's search was repeated with twice the effort and another seed. Of their 50 lowest barriers, 37 stayed within 0.05 eV. The rest moved by a median of 24%, and three several-fold, mostly as the defect began in another form. At the full cutoff and with opposite finite differences, 12 hops' r²SCAN prefactors moved by 0.08 of a decade (root mean square; 20%), but the harmonic approximation itself wasn't tested. Converged again in cells eight times as large, in r²SCAN at the lower cutoff, 61 barriers moved by 0.10 eV (root mean square; 12% of their mean), and most where the defect rearranges the film widely. Nine more had saddles whose filled level lay over r²SCAN's conduction edge or within 0.3 eV of it, and at least four of those ionised. Even with their electrons kept at the defect, the nine fell by 25% on average (17% in HSE06 at those structures), and two by over 75%. At the same structures, 31 r²SCAN barriers differed in VASP by 0.05 eV (root mean square; 6%). Against the RPA at the same structures, 36 barriers of defects with H were on average 12% lower in r²SCAN, and 7 to 8% in HSE06 and DD-PBE0, while HISS's scattered by 12%. For 24 of bare vacancies, the root mean square difference was 5% in HSE06 and DD-PBE0, 10% in r²SCAN and 14% in HISS. ", "lab_check": "We found no measured barrier or rate that is known to be this defect's, so these values are unchecked. Models of films' anneals and transistors' drift that were built on like calculations have missed their tests against measurements.", "cell": {"atoms": "In24 Ga12 Zn36 O90", "side_Å": 12.71, "film's_density_g/cm³": 6.06}, "site": "cell 5, site 73 (In3Zn), an O that was chosen at random, apart from its cell's others", "charges": [{"charge": "+2", "start": {"vacant_O_site_in_the_perfect_film": {"its_metals_(and_how_many_O_each_has)": "Zn at 1.99 Å (4 O), In at 2.14 Å (5 O), In at 2.18 Å (5 O), In at 2.21 Å (6 O)", "Bader_charge_e": -1.29, "electron's_potential_energy_over_the_mean_at_O_eV": -0.26}}, "search": "13 relaxations at neighbouring places, 17 NEBs and 20 saddles", "hops": [{"hop": "the vacancy moves", "saddles_on_the_way": 3, "film's_change": {"furthest_move": "O by 2.87 Å", "move_over_0.5_Å": "4 O and 2 Zn", "bonds_broken": "4 In–O, 1 Ga–O and 3 Zn–O", "bonds_made": "5 In–O, 1 Ga–O and 2 Zn–O"}, "saddle": {"its_unstable_mode_moves_most": "O", "moving_O's_metals": "Ga at 1.80 Å (5 O), In at 2.02 Å (5 O), Zn at 2.47 Å (5 O)", "atoms_within_3.5_Å_of_the_moving_O_xyz": "O 0.00 0.00 0.00; Ga -0.63 -0.01 -1.69; In 1.14 -1.30 1.03; Zn -1.47 1.90 0.59; O 0.30 2.33 1.26; O -1.65 1.69 -1.43; O -2.03 -1.34 -1.51; O 1.14 -0.81 -2.55; O 0.00 -3.04 0.31; O -2.83 0.50 1.22; O 0.09 -1.40 2.87; In -1.69 -0.19 2.82; O 2.75 -0.29 1.87; Zn -1.07 -2.98 -1.21", "imaginary_wavenumber_cm⁻¹": 74}, "end": {"metals_about_the_emptied_site": "In2Ga"}, "end_over_the_start_eV": {"r²SCAN": -2.27, "HSE06": -2.18, "DD-PBE0": -2.17, "HISS": -2.13, "HSE06, relaxed": -2.12}, "barrier_eV": {"r²SCAN": 0.3, "HSE06": 0.37, "DD-PBE0": 0.37, "HISS": 0.4, "HSE06, relaxed": 0.42}, "barrier's_range_across_methods": {"eV": 0.12, "percent_of_their_mean": 33}, "zero-point_change_eV": 0.0, "other_saddles_that_slow_it": [{"over_r²SCAN's_highest_eV": {"r²SCAN": -0.1, "HSE06": -0.18, "DD-PBE0": -0.19, "HISS": -0.26}, "imaginary_wavenumber_cm⁻¹": 126, "zero-point_change_eV": 0.02, "prefactor_THz": {"100 °C": 1.2, "250 °C": 1.3, "400 °C": 1.4}}], "rates": {"100 °C": {"prefactor_THz": 2.9, "log10_of_the_rate_per_second": {"r²SCAN": 8.4, "HSE06": 7.5, "DD-PBE0": 7.4, "HISS": 7.1, "HSE06, relaxed": 6.8}, "range_in_decades": 1.6}, "250 °C": {"prefactor_THz": 3.2, "log10_of_the_rate_per_second": {"r²SCAN": 9.5, "HSE06": 8.9, "DD-PBE0": 8.9, "HISS": 8.7, "HSE06, relaxed": 8.5}, "range_in_decades": 1.1}, "400 °C": {"prefactor_THz": 3.3, "log10_of_the_rate_per_second": {"r²SCAN": 10.1, "HSE06": 9.7, "DD-PBE0": 9.7, "HISS": 9.5, "HSE06, relaxed": 9.3}, "range_in_decades": 0.8}}, "notes": ["Its rates count the other saddle given too, while the barrier and the prefactor beside them are those of r²SCAN's highest alone. A height over it is from single points at both saddles, as the search left them, with spin tested only at a narrow gap. Relaxed HSE06 takes HSE06's."]}, {"hop": "the vacancy moves", "saddles_on_the_way": 3, "film's_change": {"furthest_move": "O by 2.67 Å", "move_over_0.5_Å": "5 O and 2 Zn", "bonds_broken": "3 In–O, 1 Ga–O and 3 Zn–O", "bonds_made": "2 In–O, 1 Ga–O and 1 Zn–O"}, "saddle": {"its_unstable_mode_moves_most": "O", "moving_O's_metals": "In at 1.96 Å (5 O), In at 1.98 Å (4 O)", "atoms_within_3.5_Å_of_the_moving_O_xyz": "O 0.00 0.00 0.00; In -1.06 1.64 -0.23; In 0.12 -1.67 1.06; O 1.20 2.49 -0.38; O 2.47 0.26 1.58; O -1.70 -2.40 0.31; O 1.94 -2.23 0.29; Zn -1.43 -2.38 -1.58; O -3.11 0.72 -0.31; Zn 2.82 1.53 0.18; Zn 2.30 -0.06 -2.44; O -1.52 2.01 -2.26; Zn -3.25 -1.12 0.33", "imaginary_wavenumber_cm⁻¹": 112}, "end": {"metals_about_the_emptied_site": "In2Zn2"}, "end_over_the_start_eV": {"r²SCAN": -1.42, "HSE06": -1.39, "DD-PBE0": -1.39, "HISS": -1.48, "HSE06, relaxed": -1.35}, "barrier_eV": {"r²SCAN": 0.47, "HSE06": 0.42, "DD-PBE0": 0.42, "HISS": 0.28, "HSE06, relaxed": 0.48}, "barrier's_range_across_methods": {"eV": 0.2, "percent_of_their_mean": 48}, "zero-point_change_eV": 0.04, "rates": {"100 °C": {"prefactor_THz": 1.1, "log10_of_the_rate_per_second": {"r²SCAN": 5.7, "HSE06": 6.3, "DD-PBE0": 6.4, "HISS": 8.3, "HSE06, relaxed": 5.6}, "range_in_decades": 2.7}, "250 °C": {"prefactor_THz": 1.5, "log10_of_the_rate_per_second": {"r²SCAN": 7.7, "HSE06": 8.1, "DD-PBE0": 8.2, "HISS": 9.5, "HSE06, relaxed": 7.6}, "range_in_decades": 1.9}, "400 °C": {"prefactor_THz": 1.7, "log10_of_the_rate_per_second": {"r²SCAN": 8.7, "HSE06": 9.1, "DD-PBE0": 9.1, "HISS": 10.2, "HSE06, relaxed": 8.7}, "range_in_decades": 1.5}}}, {"hop": "the vacancy moves", "saddles_on_the_way": 1, "film's_change": {"furthest_move": "O by 2.42 Å", "move_over_0.5_Å": "4 O and 2 Zn", "bonds_broken": "2 In–O and 4 Zn–O", "bonds_made": "1 In–O, 1 Ga–O and 3 Zn–O"}, "saddle": {"its_unstable_mode_moves_most": "O", "moving_O's_metals": "Zn at 2.00 Å (5 O), In at 2.03 Å (5 O), In at 2.08 Å (5 O)", "atoms_within_3.5_Å_of_the_moving_O_xyz": "O 0.00 0.00 0.00; Zn -0.12 1.99 0.20; In -1.07 0.01 -1.73; In 1.17 -0.17 1.71; O 2.14 -1.48 0.40; In 0.09 -2.69 -0.27; O -0.26 1.45 2.28; O 0.03 -1.75 -2.16; O -2.21 1.72 0.29; O -0.66 2.48 -1.91; Zn 3.13 -0.30 -0.78; O 1.38 3.19 -0.04; O -3.09 -0.63 -1.50", "imaginary_wavenumber_cm⁻¹": 95}, "end": {"metals_about_the_emptied_site": "In2Zn2"}, "end_over_the_start_eV": {"r²SCAN": -0.68, "HSE06": -0.69, "DD-PBE0": -0.69, "HISS": -0.74, "HSE06, relaxed": -0.65}, "barrier_eV": {"r²SCAN": 0.71, "HSE06": 0.68, "DD-PBE0": 0.69, "HISS": 0.72, "HSE06, relaxed": 0.7}, "barrier's_range_across_methods": {"eV": 0.03, "percent_of_their_mean": 5}, "zero-point_change_eV": -0.03, "rates": {"100 °C": {"prefactor_THz": 99.0, "log10_of_the_rate_per_second": {"r²SCAN": 4.4, "HSE06": 4.8, "DD-PBE0": 4.7, "HISS": 4.3, "HSE06, relaxed": 4.5}, "range_in_decades": 0.4}, "250 °C": {"prefactor_THz": 94.0, "log10_of_the_rate_per_second": {"r²SCAN": 7.1, "HSE06": 7.4, "DD-PBE0": 7.4, "HISS": 7.1, "HSE06, relaxed": 7.2}, "range_in_decades": 0.3}, "400 °C": {"prefactor_THz": 93.0, "log10_of_the_rate_per_second": {"r²SCAN": 8.7, "HSE06": 8.8, "DD-PBE0": 8.8, "HISS": 8.6, "HSE06, relaxed": 8.7}, "range_in_decades": 0.2}}}]}, {"charge": "0", "start": {"vacant_O_site_in_the_perfect_film": {"its_metals_(and_how_many_O_each_has)": "Zn at 1.99 Å (4 O), In at 2.14 Å (5 O), In at 2.18 Å (5 O), In at 2.21 Å (6 O)", "Bader_charge_e": -1.29, "electron's_potential_energy_over_the_mean_at_O_eV": -0.26}, "trapped_electrons": {"of_the_highest_filled_level": "In with 4 O has 11% (and gains 0.46 e), Zn with 3 O has 11% (and gains 0.26 e), In with 4 O has 10% (and gains 0.38 e)", "closest_of_those_metals": "In–Zn at 3.14 Å, against 3.39 in the perfect film"}}, "search": "14 relaxations at neighbouring places, 13 NEBs and 12 saddles", "ionising": "It can give electrons to the conduction band. In r²SCAN the lowest such way found has its top 0.36 eV over the start. That is only an upper bound, and has no rate, since the band lies well over its true edge at this k-point.", "hops": "None with a converged saddle and its electrons trapped all the way was found within about 3.5 eV, which doesn't show that there is none."}], "note_on_the_runs": "A run of rough relaxations has up to four, with the time of all and the steps of the longest.", "run_times": ["rough r²SCAN relaxations of a search, in our DFT code, 8 runs (161 atoms): 80 to 319 s each on 8 vCPUs (AMD EPYC).", "rough r²SCAN bands, with their saddles and descents, in our DFT code, 30 runs (161 atoms): 72 to 3,990 s each on 8 vCPUs (AMD EPYC, Intel Xeon).", "r²SCAN saddle search and single point, in our DFT code, 3 runs (161 atoms): 254 to 509 s each on 8 vCPUs (Intel Xeon).", "single points in HSE06, DD-PBE0, HISS, with the search for lower states, in our DFT code, 6 runs (161 atoms): 38 to 47 s each on one H100.", "HSE06 saddle search and single point, in our DFT code, 3 runs (161 atoms): 30 to 35 s each on one H100.", "r²SCAN relaxation and single point, in our DFT code, 4 runs (161 atoms): 223 to 265 s each on 8 vCPUs (Intel Xeon).", "HSE06 relaxation and single point, in our DFT code, 3 runs (161 atoms): 22 to 26 s each on one H100.", "the whole cell's rough r²SCAN force constants, by finite differences, in our DFT code, 3 runs (161 atoms): 10,661 to 10,961 s each on 4 vCPUs (AMD EPYC).", "the whole cell's rough r²SCAN force constants, by finite differences, in our DFT code, 2 runs (161 atoms): 172 to 191 s each on one H100.", "single points in r²SCAN, HSE06, DD-PBE0, HISS, with the search for lower states, in our DFT code, 3 runs (161 atoms): 41 to 65 s each on one H100."]}